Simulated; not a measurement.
{"material": "I4/mmm Ba₂SnO₄(001) on Fm-3m PbS(100)", "family": "junctions of semiconductors and insulators", "design": {"substrate": "PbS", "film": "Ba2SnO4", "fit": 1}, "method": "One abrupt interface between two stoichiometric slabs in vacuum, at 0 K, with the film strained to the substrate. Indices are on the axes of each space group's standard setting. Each crystal was relaxed beforehand in r²SCAN+rVV10 in VASP. The learned potential PET-MAD ranked its faces and endings, and with D3 chose the arrangement, and but for magnetic metals and some other magnets set the film's thinning and inner displacements and each slab's far face, which DFT holds as they are. r²SCAN+rVV10 in our DFT code (PAW, 480 eV, dipole correction) relaxed up to 6 Å on each side of the interface, and the same atoms of each slab alone, for up to three pairs of endings. The values are those of the pair with the highest work of separation less the cost of its two cuts, which is the potential's less what the bare slabs gain in DFT. Band edges are those of the unstrained bulk crystals in HSE06, plus any spin–orbit shift, lined up by the atoms' potentials in each slab's middle, and followed to the interface along any field there. The spin–orbit shifts of PbS are HSE06's own, on that build. They're how far the whole zone's edges move, against the mean potential, when the coupling is turned on. The spin–orbit shifts of Ba₂SnO₄ are from r²SCAN in VASP.", "check_against_measurements": {"summary": "The valence offsets were compared with published measurements on 103 pairs, whatever face was measured, and the conduction offsets on 40, many of them derived from measured gaps. They were 0.91 and 0.93 eV off (root mean square). Half of the valence offsets were within 0.38 eV, but 19 missed by over 1 eV, and the worst by 3.9 eV. Sorted afterwards, those with a face that is said to be made neutral by a partly filled plane, or with a warning of a field, did no better than predicting no change, and those with a gap of over 6 eV were about 1.2 eV off. The work and the dipole are unchecked. About a fifth of the library was added after this comparison: most of its magnets, ordered alloys and semimetals, every crystal of over 24 atoms, and those with Pr, Nd or a noble gas.", "properties": {"valence offset": {"bar": "missed, with a mean error in a change of 0.92 eV, against a bar of 0.35 and 1.76 for predicting no change", "least_change_taken_as_resolved": "0.95 eV"}, "conduction offset": {"bar": "missed, with a mean error in a change of 0.70 eV, against a bar of 0.35 and 1.42 for predicting no change", "least_change_taken_as_resolved": "0.95 eV"}}}, "known_limit": "Our DFT code often warns that a k-mesh, which is shifted off Γ, lacks the crystal's symmetry. For 107 bulk crystals with that warning, the HSE06 gaps were within 0.1 eV of VASP's. Its effect on the slabs is untested.", "warnings": ["Nothing tests how far the two crystals would react in time, or whether this interface could be grown. Other faces, endings or oxygen contents can give very different values."], "caution": "Some of these results are doubtful; see the notes after them.", "substrate": {"formula": "PbS", "space_group": "Fm-3m", "lattice_lengths_A": [5.944, 5.944, 5.944], "face": "(100)", "cells_in_the_ending": 1, "outer_planes_before_relaxing": "PbS, PbS at 3.0 Å", "on_the_relaxed_bare_face": "each element's outermost atom lies at a depth of 0.0 Å for Pb and 0.0 Å for S", "hse06_gap_eV": 0.3, "r2scan_rvv10_gap_without_spin_orbit_coupling_eV": 0.59, "spin_orbit_coupling_included": true, "bare_ionisation_energy_eV": 4.4, "bare_electron_affinity_eV": 4.1}, "film": {"formula": "Ba2SnO4", "space_group": "I4/mmm", "lattice_lengths_A": [4.144, 4.144, 13.277], "face": "(001)", "cells_in_the_ending": 1, "outer_planes_before_relaxing": "BaO, SnO₂ at 2.1 Å", "on_the_relaxed_bare_face": "each element's outermost atom lies at a depth of 0.0 Å for O, 0.1 Å for Ba and 2.0 Å for Sn", "note": "The lattice lengths are the unstrained crystal's, and the bare levels the strained film's.", "hse06_gap_eV": 4.42, "r2scan_rvv10_gap_without_spin_orbit_coupling_eV": 3.47, "spin_orbit_coupling_included": true, "bare_ionisation_energy_eV": 4.92, "bare_electron_affinity_eV": 0.51}, "fit": "1 cell of Ba₂SnO₄(001) on 1 of PbS(100), with [100] along [011], in 17.7 Å² and 37 atoms; the film is strained by +1.4% and +1.4% in the plane and −0.8% along its normal", "values": {"valence_offset_eV": -2.58, "conduction_offset_eV": 1.54, "work_of_separation_J_per_m2": 0.88, "shortest_distance_across_A": 2.69, "interface_dipole_eV": -2.06, "alignment": "straddling (type I), with the lower conduction edge in PbS and the higher valence edge in PbS"}, "standard_errors": {}, "definitions": {"valence_offset_eV": "The film's valence edge less the substrate's.", "conduction_offset_eV": "The film's conduction edge less the substrate's.", "work_of_separation_J_per_m2": "The energy to part the interface into two relaxed slabs, with the film still strained.", "shortest_distance_across_A": "The shortest distance between an atom of the substrate and one of the film.", "interface_dipole_eV": "How far joining raises the film's levels against the substrate's, from where a common vacuum level puts them."}, "search": ["the learned potential PET-MAD, with D3's dispersion, relaxed 32 placings, and has a work of separation of 0.97 J/m² for this one", "PbS ends, before relaxing and in one cell of its face, in PbS, PbS at 3.0 Å", "Ba₂SnO₄ ends, before relaxing and in one cell of its face, in BaO, SnO₂ at 2.1 Å"], "other_endings": [], "bonding": "shortest distance across 2.69 Å (O–Pb, the film's atom first); contacts within 1.17 times their covalent radii and 0.7 Å of both atoms' shortest: Ba–S 5.7 per nm² at 3.06 Å", "structure": {"cell_A": [[4.203, 0.0, 0.0], [0.0, 4.203, 0.0], [0.0, 0.0, 56.0]], "symbols": "Pb S Pb S Pb S Pb S Pb S Pb S Pb S Pb S O Ba Sn O O Ba O O Ba Sn O O Ba O O Ba Sn O O Ba O", "substrate_atoms": 16, "positions_from_the_learned_potential_A": [[2.11, 2.1, 7.61], [0.01, 0.01, 7.65], [0.0, 4.2, 10.43], [2.11, 2.1, 10.38], [2.1, 2.1, 13.54], [0.0, 0.0, 13.54], [0.0, 0.0, 16.51], [2.1, 2.1, 16.51], [2.1, 2.1, 19.48], [0.0, 0.0, 19.48], [0.0, 0.0, 22.45], [2.1, 2.1, 22.45], [2.1, 2.1, 25.45], [4.2, 4.2, 25.46], [4.18, 0.01, 28.58], [2.11, 2.1, 28.31], [4.17, 0.02, 48.39], [2.07, 2.11, 48.28], [4.17, 0.01, 46.37], [4.17, 2.12, 46.37], [2.07, 0.01, 46.37], [2.07, 2.11, 44.45], [4.17, 0.02, 44.31], [2.07, 2.11, 41.85], [4.17, 0.01, 41.72], [2.07, 2.11, 39.79], [2.07, 0.01, 39.79], [4.17, 2.11, 39.8], [4.17, 0.01, 37.87], [2.07, 2.11, 37.74], [4.17, 0.02, 35.25], [2.07, 2.11, 35.16], [4.17, 0.01, 33.21], [4.17, 2.11, 33.2], [2.07, 0.01, 33.2], [2.07, 2.11, 31.36], [4.17, 0.01, 31.12]], "relaxed_positions_A": [[2.11, 2.1, 7.61], [0.01, 0.01, 7.65], [0.0, 4.2, 10.43], [2.11, 2.1, 10.38], [2.1, 2.1, 13.54], [0.0, 0.0, 13.54], [0.0, 0.0, 16.51], [2.1, 2.1, 16.51], [2.1, 2.1, 19.48], [0.0, 0.0, 19.48], [0.0, 0.0, 22.45], [2.1, 2.1, 22.45], [2.1, 2.1, 25.42], [4.2, 4.2, 25.52], [4.18, 0.01, 28.48], [2.11, 2.1, 28.29], [4.17, 0.02, 48.41], [2.07, 2.11, 48.3], [4.17, 0.01, 46.38], [4.17, 2.12, 46.38], [2.07, 0.01, 46.38], [2.07, 2.11, 44.47], [4.17, 0.02, 44.33], [2.07, 2.11, 41.87], [4.17, 0.01, 41.73], [2.07, 2.11, 39.81], [2.07, 0.01, 39.81], [4.17, 2.11, 39.81], [4.17, 0.01, 37.89], [2.07, 2.11, 37.75], [4.17, 0.01, 35.28], [2.07, 2.11, 35.15], [4.17, 0.01, 33.23], [4.17, 2.11, 33.24], [2.07, 0.01, 33.24], [2.07, 2.11, 31.35], [4.17, 0.01, 31.17]], "largest_force_eV_per_A": 0.068}, "notes_on_the_results": {"warnings": ["Spin–orbit coupling may close or invert PbS's gap, so its edges may be out by a few tenths of an eV.", "The comparison with measurements had no search of the whole zone, and took every spin–orbit shift from r²SCAN, so it doesn't test how the edges of PbS are found here."]}, "run_times": ["structure search with the learned potential PET-MAD and D3 (37 atoms): 72 s on 16 vCPUs (AMD EPYC).", "r²SCAN+rVV10 potentials and edges of a bulk crystal in our DFT code, 2 runs (2 to 7 atoms): 5 s each on 16 vCPUs (AMD EPYC).", "HSE06 band edges of a bulk crystal in our DFT code, 2 runs (2 to 7 atoms): 8 s each on 16 vCPUs (AMD EPYC, Intel Xeon).", "r²SCAN+rVV10 relaxation of a slab in our DFT code, 3 runs (16 to 37 atoms): 15 to 70 s each on 16 vCPUs (AMD EPYC).", "r²SCAN+rVV10 single point of a slab in our DFT code, 3 runs (16 to 37 atoms): 8 to 132 s each on 16 vCPUs (AMD EPYC, Intel Xeon).", "HSE06 band edges of PbS, at listed points and over the zone, in our DFT code (2 atoms): 9 s on 16 vCPUs (AMD EPYC).", "HSE06 band edges of PbS over the zone, without and with spin–orbit coupling, each started from r²SCAN, in our DFT code (2 atoms): 54 s on 16 vCPUs (Intel Xeon).", "HSE06 band edges of Ba₂SnO₄, at listed points and over the zone, in our DFT code (7 atoms): 9 s on 16 vCPUs (AMD EPYC)."]}